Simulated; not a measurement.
{"formula": "Ba3Al2S6", "space_group": "C2/c", "property": "band gap", "method": {"name": "HSE06, without phonons or spin–orbit coupling, but for the values that name the coupling", "program": "dft"}, "notes": ["HSE06's band edges were sought on its k-mesh, at points where the ground state's bands lie at or near their edges, and where its own levels pointed to a narrower gap. So a place that symmetry doesn't fix is usually taken from those bands, and is only rough.", "Coordinates of k are in the reciprocal axes of the conventional cell."], "values": {"band_gap_eV": 4.02, "gap_type": "indirect, but nearly direct", "valence_top_at": "Γ", "conduction_bottom_at": "near k = (0.07, 0.29, 0)", "least_direct_gap_eV": 4.05, "least_direct_gap_at": "near k = (0, 0.18, 0)", "band_gap_with_spin_orbit_eV": 4.02}, "structure": {"cell": {"a": 9.053, "b": 14.452, "c": 8.983, "beta": 91.94}, "sites": [["Ba", "4e", 0, 0.0358, 0.25], ["Ba", "8f", 0.0987, 0.3627, 0.01], ["Al", "8f", 0.1831, 0.1652, 0.5672], ["S", "8f", 0.0587, 0.1433, 0.9565], ["S", "8f", 0.1833, 0.4503, 0.3366], ["S", "8f", 0.2273, 0.3069, 0.6675]], "relaxed_in": "r²SCAN+rVV10", "starting_structure": "a guess, made by putting other elements into another crystal's structure, and relaxing or resizing it with learned potentials"}, "ground_state": {"method": "r²SCAN+rVV10", "program": "dft", "energy_above_hull_meV_per_atom": 3, "band_gap_eV": 3.38, "magnetic_order": "none"}, "notes_on_the_results": {"notes": ["At their nearest, the two edges' k-points lie 0.13 Å⁻¹ apart.", "Spin–orbit coupling doesn't change the gap in r²SCAN on this structure, and so is taken not to change HSE06's."], "on_the_method": {"known_error": "In our tests on crystals other than halides to which it gave 4 to 6 eV, HSE06 missed 14 measured band gaps by 0.4 eV on average, nearly always too narrow, and 28 edges of absorption by as much, either way."}}, "run_times": {"this_property": ["HSE06 single point with band energies (22 atoms, 12 k-points, bands at 6 k-points): 32 s on 16 vCPUs (AMD EPYC).", "r²SCAN single point (22 atoms, 16 k-points): 13 s on 4 vCPUs (AMD EPYC).", "r²SCAN single point (22 atoms, 72 k-points): 9 s on 16 vCPUs (AMD EPYC).", "r²SCAN single point with band energies, 3 runs (22 atoms, 16 k-points): from 8 s (bands at 15 k-points) to 13 s (bands at 60 k-points) on 16 vCPUs (AMD EPYC), summing to 32 s.", "r²SCAN+SOC single point with band energies (22 atoms, 16 k-points, with a search for the band edges over many further k-points): 31 s on 16 vCPUs (AMD EPYC).", "Together these used 29 vCPU-minutes.", "Of these, the runs added for a study of the band edges with spin–orbit coupling (methods run: r²SCAN, r²SCAN+SOC) used 20 vCPU-minutes.", "A calculation may also rest on runs that weren't added for it."]}}